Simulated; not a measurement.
{"series": "Ni clusters on bare tetragonal W₂N(001), of the β-Mo₂N type", "what_changes": "the number of atoms", "about": "These values are gathered from the members' own records, and the series may have further members that aren't given here. A pair of members is compared in the methods that have both. The methods disagree on it if two put it in opposite orders, each by more than any stated margin, and it's otherwise too close to tell if one is within that margin. Signs are counted likewise. A percentage is null where the mean size is within the margin. Agreement between methods doesn't show that they're right.", "quantities": [{"quantity": "binding of the last atom, against a lone adatom, in eV", "methods_and_checks": ["Slab DFT in our DFT code, on the lowest flat and heaped clusters that a search with learned potentials and DFT found. Each semilocal method relaxed those, and any hybrid's or VASP's values are single points. A positive binding is a gain. One that breaks or much stretches a bond of the slab counts as reacted, and is used only where no other was found, or where most clusters react. A cluster is heaped if an atom sits on top of others, or stands over 1.2 Å above one and clearly further from the slab, so an upright one counts. Any other is called flat, and can be tilted, puckered or even three-dimensional. Either may be a saddle. This method missed our own marks against measurements. In r²SCAN+rVV10, dimers' binding on metals had a median error of 47% (0.09 eV; always guessing the measured median gives 34%), too strong in 6 of 14, with the right sign in 10 of 11 changes over 0.1 eV. Lone atoms' binding, nearly all on metals, had a median error of 26% (0.53 eV; always guessing the measured median gives 15%), too strong in 21 of 26, with the right sign in 48 of 62 changes over 0.1 eV. Whether the flat cluster of six is the lower gave the observed wetting in 50 of 59 pairs, and wrongly said 'wets' in 9 and 'does not wet' in 0, while guessing that metals alone are wetted gets 50. No nitride, silica or passivated face was among these. The search can miss a form's lowest cluster, and the slab, its mesh or a sheet's cell can be too small. A search of twice the effort from another seed, on 25 random pairs whose surface mostly stays intact, ended over 0.1 eV lower for 8 of 129 structures and as much higher for 1 (by at most 1.2 eV, or 11% of that one's binding against free atoms). It found 6 forms that the first hadn't, and missed 3. With a denser mesh (and a metal one layer thicker) or a wider sheet, the binding per atom of 12 clusters of four against free atoms moved by at most 0.09 eV (2%). Heaped less flat moved by at most 0.11 eV (10% of its mean size), but for one case whose new search missed the lowest heap, by 2.0 eV."], "members": [{"member": "2 atoms", "note": "A reacted structure lies 1.4 eV lower in PBEsol. Its own record lists doubts.", "PBEsol": -0.47, "r²SCAN+rVV10": -0.35, "RPBE": -0.52}, {"member": "3 atoms", "note": "A reacted structure lies 1.4 eV lower in PBEsol. Its own record lists doubts.", "PBEsol": 0.54, "r²SCAN+rVV10": 0.55, "RPBE": 0.5}, {"member": "4 atoms", "note": "A reacted structure lies 1.9 eV lower in PBEsol. Its own record lists doubts.", "PBEsol": -0.15, "r²SCAN+rVV10": -0.13, "RPBE": -0.09}, {"member": "5 atoms", "note": "A reacted structure lies 1.9 eV lower in PBEsol. Its own record lists doubts.", "PBEsol": 0.24, "r²SCAN+rVV10": 0.58, "RPBE": 0.57}, {"member": "6 atoms", "note": "Its flat form's atoms differ in height by 1.0 Å, so that form isn't a level layer. A reacted structure lies 2.3 eV lower in PBEsol. Its own record lists doubts.", "PBEsol": -0.02, "r²SCAN+rVV10": 0.0, "RPBE": -0.12}], "agreement": {"margin": 0.05, "r²SCAN+rVV10 against PBEsol": {"on_each_member's_sign": {"agree": 4, "disagree": 0, "too_close_to_tell": 1}, "on_each_pair's_order": {"agree": 9, "disagree": 0, "too_close_to_tell": 1}, "mean_difference": 0.102, "mean_absolute_difference_as_percent_of_the_mean_size": 35.9, "mean_absolute_difference_in_changes_between_members_as_percent_of_their_mean_size": 31.5}, "RPBE against PBEsol": {"on_each_member's_sign": {"agree": 4, "disagree": 0, "too_close_to_tell": 1}, "on_each_pair's_order": {"agree": 8, "disagree": 1, "too_close_to_tell": 1}, "mean_difference": 0.04, "mean_absolute_difference_as_percent_of_the_mean_size": 40.8, "mean_absolute_difference_in_changes_between_members_as_percent_of_their_mean_size": 40.2}}}, {"quantity": "energy per atom over the bulk metal, in eV", "methods_and_checks": ["Slab DFT in our DFT code, on the lowest flat and heaped clusters that a search with learned potentials and DFT found. Each semilocal method relaxed those, and any hybrid's or VASP's values are single points. A positive binding is a gain. One that breaks or much stretches a bond of the slab counts as reacted, and is used only where no other was found, or where most clusters react. A cluster is heaped if an atom sits on top of others, or stands over 1.2 Å above one and clearly further from the slab, so an upright one counts. Any other is called flat, and can be tilted, puckered or even three-dimensional. Either may be a saddle. This method missed our own marks against measurements. In r²SCAN+rVV10, dimers' binding on metals had a median error of 47% (0.09 eV; always guessing the measured median gives 34%), too strong in 6 of 14, with the right sign in 10 of 11 changes over 0.1 eV. Lone atoms' binding, nearly all on metals, had a median error of 26% (0.53 eV; always guessing the measured median gives 15%), too strong in 21 of 26, with the right sign in 48 of 62 changes over 0.1 eV. Whether the flat cluster of six is the lower gave the observed wetting in 50 of 59 pairs, and wrongly said 'wets' in 9 and 'does not wet' in 0, while guessing that metals alone are wetted gets 50. No nitride, silica or passivated face was among these. The search can miss a form's lowest cluster, and the slab, its mesh or a sheet's cell can be too small. A search of twice the effort from another seed, on 25 random pairs whose surface mostly stays intact, ended over 0.1 eV lower for 8 of 129 structures and as much higher for 1 (by at most 1.2 eV, or 11% of that one's binding against free atoms). It found 6 forms that the first hadn't, and missed 3. With a denser mesh (and a metal one layer thicker) or a wider sheet, the binding per atom of 12 clusters of four against free atoms moved by at most 0.09 eV (2%). Heaped less flat moved by at most 0.11 eV (10% of its mean size), but for one case whose new search missed the lowest heap, by 2.0 eV."], "members": [{"member": "2 atoms", "note": "A reacted structure lies 1.4 eV lower in PBEsol. Its own record lists doubts.", "PBEsol": 0.46, "r²SCAN+rVV10": 0.53, "RPBE": 0.49}, {"member": "3 atoms", "note": "A reacted structure lies 1.4 eV lower in PBEsol. Its own record lists doubts.", "PBEsol": 0.2, "r²SCAN+rVV10": 0.29, "RPBE": 0.23}, {"member": "4 atoms", "note": "A reacted structure lies 1.9 eV lower in PBEsol. Its own record lists doubts.", "PBEsol": 0.25, "r²SCAN+rVV10": 0.34, "RPBE": 0.25}, {"member": "5 atoms", "note": "A reacted structure lies 1.9 eV lower in PBEsol. Its own record lists doubts.", "PBEsol": 0.19, "r²SCAN+rVV10": 0.22, "RPBE": 0.13}, {"member": "6 atoms", "note": "Its flat form's atoms differ in height by 1.0 Å, so that form isn't a level layer. A reacted structure lies 2.3 eV lower in PBEsol. Its own record lists doubts.", "PBEsol": 0.2, "r²SCAN+rVV10": 0.24, "RPBE": 0.17}], "agreement": {"margin": 0.04, "r²SCAN+rVV10 against PBEsol": {"on_each_member's_sign": {"agree": 5, "disagree": 0}, "on_each_pair's_order": {"agree": 7, "disagree": 0, "too_close_to_tell": 3}, "mean_difference": 0.064, "mean_absolute_difference_as_percent_of_the_mean_size": 24.6, "mean_absolute_difference_in_changes_between_members_as_percent_of_their_mean_size": 28.8}, "RPBE against PBEsol": {"on_each_member's_sign": {"agree": 5, "disagree": 0}, "on_each_pair's_order": {"agree": 6, "disagree": 0, "too_close_to_tell": 4}, "mean_difference": -0.006, "mean_absolute_difference_as_percent_of_the_mean_size": 11.5, "mean_absolute_difference_in_changes_between_members_as_percent_of_their_mean_size": 40.7}}}, {"quantity": "heaped less flat, for the whole cluster (positive if flat is lower), in eV", "methods_and_checks": ["Slab DFT in our DFT code, on the lowest flat and heaped clusters that a search with learned potentials and DFT found. Each semilocal method relaxed those, and any hybrid's or VASP's values are single points. A positive binding is a gain. One that breaks or much stretches a bond of the slab counts as reacted, and is used only where no other was found, or where most clusters react. A cluster is heaped if an atom sits on top of others, or stands over 1.2 Å above one and clearly further from the slab, so an upright one counts. Any other is called flat, and can be tilted, puckered or even three-dimensional. Either may be a saddle. This method missed our own marks against measurements. In r²SCAN+rVV10, dimers' binding on metals had a median error of 47% (0.09 eV; always guessing the measured median gives 34%), too strong in 6 of 14, with the right sign in 10 of 11 changes over 0.1 eV. Lone atoms' binding, nearly all on metals, had a median error of 26% (0.53 eV; always guessing the measured median gives 15%), too strong in 21 of 26, with the right sign in 48 of 62 changes over 0.1 eV. Whether the flat cluster of six is the lower gave the observed wetting in 50 of 59 pairs, and wrongly said 'wets' in 9 and 'does not wet' in 0, while guessing that metals alone are wetted gets 50. No nitride, silica or passivated face was among these. The search can miss a form's lowest cluster, and the slab, its mesh or a sheet's cell can be too small. A search of twice the effort from another seed, on 25 random pairs whose surface mostly stays intact, ended over 0.1 eV lower for 8 of 129 structures and as much higher for 1 (by at most 1.2 eV, or 11% of that one's binding against free atoms). It found 6 forms that the first hadn't, and missed 3. With a denser mesh (and a metal one layer thicker) or a wider sheet, the binding per atom of 12 clusters of four against free atoms moved by at most 0.09 eV (2%). Heaped less flat moved by at most 0.11 eV (10% of its mean size), but for one case whose new search missed the lowest heap, by 2.0 eV."], "members": [{"member": "4 atoms", "note": "A reacted structure lies 1.9 eV lower in PBEsol. Its own record lists doubts.", "PBEsol": 1.9, "r²SCAN+rVV10": 1.69, "RPBE": 1.49}, {"member": "5 atoms", "note": "A reacted structure lies 1.9 eV lower in PBEsol. Its own record lists doubts.", "PBEsol": 1.37, "r²SCAN+rVV10": 1.45, "RPBE": 1.31}, {"member": "6 atoms", "note": "Its flat form's atoms differ in height by 1.0 Å, so that form isn't a level layer. A reacted structure lies 2.3 eV lower in PBEsol. Its own record lists doubts.", "PBEsol": 2.22, "r²SCAN+rVV10": 2.19, "RPBE": 1.89}], "agreement": {"margin": 0.05, "r²SCAN+rVV10 against PBEsol": {"on_each_member's_sign": {"agree": 3, "disagree": 0}, "on_each_pair's_order": {"agree": 3, "disagree": 0}, "mean_difference": -0.0533, "mean_absolute_difference_as_percent_of_the_mean_size": 5.8, "mean_absolute_difference_in_changes_between_members_as_percent_of_their_mean_size": 34.1}, "RPBE against PBEsol": {"on_each_member's_sign": {"agree": 3, "disagree": 0}, "on_each_pair's_order": {"agree": 3, "disagree": 0}, "mean_difference": -0.267, "mean_absolute_difference_as_percent_of_the_mean_size": 14.6, "mean_absolute_difference_in_changes_between_members_as_percent_of_their_mean_size": 41.2}}}]}